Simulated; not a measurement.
{"series": "Thermal ALD on ε-TaN(10-11) with NH3 and then H2", "what_changes": "the metal's precursor", "about": "These values are gathered from the members' own records, and the series may have further members that aren't given here. A pair of members is compared in the methods that have both. The methods disagree on it if two put it in opposite orders, each by more than any stated margin, and it's otherwise too close to tell if one is within that margin. Signs are counted likewise. A percentage is null where the mean size is within the margin. Agreement between methods doesn't show that they're right.", "quantities": [{"quantity": "the lowest temperature at which the film grows, limited or not, in K"}, {"quantity": "the lowest temperature at which the precursor by itself goes on depositing its metal, or a carbide, nitride, oxide or phosphide of it, in K", "methods_and_checks": ["Our own mean-field simulations of thermal ALD on one face of the film, every 25 °C from 50 to 650 °C, with rate constants from plane-wave DFT: rev-vdW-DF2's structures and vibrations, and each functional's single points. Doses are 10 Pa of the precursor for 2 s and 100 Pa of each co-reactant for 10 s. optB88-vdW is close kin to rev-vdW-DF2, and RPBE has no dispersion, which can give a molecule a false barrier to landing. The model has only the film's own surface and buries free carbon only where a quantity says so, so it can miss the decomposition that ends a real window. It assumes that by-products never return, so that an uphill cycle can run, that a dose of Si or B limits itself, and that just one layer of a compound film can react in a cycle, and mixes freely. It also assumes that H and a co-reactant's own species don't crowd the precursor's, though in DFT's layers they do. Many windows rest on that, so a note gives rev-vdW-DF2's value with shared crowding where it differs. Each cycle has its own list of steps, whose choice can change a carbon-bearing precursor's growth hundreds of times, and decide whether there is any. A full layer can jam, since a step's products need their whole size in it, which can give a false lack of growth. Growth can be very sensitive to those sizes: making one residue 7% smaller cut one cycle's a hundredfold, and giving fragments that differ only in H their own sizes, in place of one, moved some onsets by over 200 K, in several functionals alike. Growth counts as the film's where it's near its composition, the precursor doesn't go on depositing with its residues, and no one foreign solid stays favoured, with over one atom a nm² of its foreign elements on the face, through all the doses (in unlimited growth, the precursor's) of the last cycle, or of most of the last ones where they swing. One usually is after some dose, so a real film may be impure. Growth doesn't count as self-limited where a longer dose of the precursor, or of a co-reactant with Al or Zn, was found to raise the deposit steeply, to several layers. All four functionals put every checked deposition from a halide, a carbonyl or RuO4 too far uphill, by about half of its enthalpy's mean size, so a lack of growth, or etching, may be false even where they agree. This model missed our pass mark against published processes (70% of each outcome right, and temperatures within 50 K, better than guessing their median and 75% in order). So did an earlier version, whose cases guided its changes. It ran at its own doses, on flat faces, and is fitted to no case, but wasn't built blind to any. Growth counted, self-limited or not, at any temperature that the paper tried, unless one foreign solid stayed favoured. The figures are rev-vdW-DF2's. Its new cases are too few for a pass. Of 6 processes that grew the metal, it grew it in 3, but all of those are just old cases with one more dose. In 6 that grew an oxide or a nitride, it grew no metal, but nothing else either. For 7 precursors, its temperatures of decomposition were a mean 219 K from the published ones (42% of the absolute temperature; +162 K with its sign), or 120 K (23%; +40 K) if their carbon can become graphite, against 85 K for guessing their median. Many of the published ones are only upper bounds, and one is disputed. On the old cases, which are no test of the changes, it grew the metal in 19 of the 24 that did (RPBE in 4, and rev-vdW-DF2 in 2 if every adsorbate crowds every other), and wrongly in 3 of the 11 that didn't. It was off by 78 K (16%; +58 K) in 18 lowest reported temperatures of growth, against 47 K for guessing, and by 267 K (50%; +255 K) in 8 of decomposition, or 126 K (24%; +37 K) with graphite, against 86 K. Temperatures outside 50 to 650 °C count as those ends, and without graphite 9 of the 15 precursors didn't decompose below 650 °C. Most of the processes that grew the metal burn the ligands of Ru, Rh or Ir, and none confirms the model's growth from a chloride, or of a silicide or an aluminide. The model also missed our pass mark on published processes for Co, Cu, Ni, Pt, W and four nitrides, with no silicide or aluminide among them. They were listed beforehand, but the model was then changed after runs on closely related cycles, and a few weren't calculated. In rev-vdW-DF2 it grew the metal in 13 of 15 that did (7 if every adsorbate crowds every other, and 4 in RPBE), though two of those were only a Cu precursor's own decomposition. The count stayed at 13 until more of nitrogen's steps were added, which made it 14, but that came after these results had been seen, so the gain is no test. It grew the metal in just 2 of 12 more that had been set aside as poorer tests. It grew a conducting nitride in 2 of 10 that did, and only from 450 °C. Of 28 that gave an oxide, another nitride or nothing, it wrongly grew the conductor in 11 (4 with that crowding), and nothing in 14. With O₂ or O₃ as the only co-reactant, all 12 processes of Co, Cu, Ni and W really gave oxides, but it gave the metal in 7. It was off by a mean 122 K (23% of the absolute temperature; +89 K with its sign) in 11 lowest reported temperatures of growth, most of all on the nitrides, against 79 K for guessing their median. In 11 temperatures of decomposition, many only bounds and none on Cu or Ni, it was off by 264 K (51%; +264 K), or 135 K (26%; +84 K) with graphite, against 66 K. Those figures count as 650 °C the 2 that didn't grow below that, and the 7 that didn't decompose (1 with graphite)."], "members": [{"member": "Ta((CH3)3CN)(N(CH3)2)3", "note": "No temperature can be given in rev-vdW-DF2, r²SCAN+rVV10, optB88-vdW and RPBE. On a nitride the model has only some of the states through which a real cycle may run, and the metal has to lose its halogens and organic ligands before it joins the film. That can decide the outcome, so a lack of growth may be false. The precursor's carbon has no sink in the model's main runs, so any that stays shuts the face, and limits the growth by assumption. A lack of deposition by the precursor alone, or a window's upper end, is therefore no sign that it's stable. In the other limit, if its carbon can also become graphite with no barrier, which may be too easy, the precursor alone first goes on depositing at 275 °C in rev-vdW-DF2. Only bare C atoms and chains become graphite, so any other fragments can jam the face, and delay that by over 100 K."}, {"member": "Ta(CH3)3Cl2", "note": "No temperature can be given in RPBE. With shared crowding, 623 K. On a nitride the model has only some of the states through which a real cycle may run, and the metal has to lose its halogens and organic ligands before it joins the film. That can decide the outcome, so a lack of growth may be false. Any metal from the precursor by itself grows at this compound face's rates, though it would soon cover the face, so such growth may be false. The precursor's carbon has no sink in the model's main runs, so any that stays shuts the face, and limits the growth by assumption. A lack of deposition by the precursor alone, or a window's upper end, is therefore no sign that it's stable. In the other limit, if its carbon can also become graphite with no barrier, which may be too easy, the precursor alone first goes on depositing at 300 °C in rev-vdW-DF2. Only bare C atoms and chains become graphite, so any other fragments can jam the face, and delay that by over 100 K.", "rev-vdW-DF2": 598.0, "r²SCAN+rVV10": 648.0, "optB88-vdW": 598.0}, {"member": "Ta(CH3O)5", "note": "With shared crowding, 648 K. On a nitride the model has only some of the states through which a real cycle may run, and the metal has to lose its halogens and organic ligands before it joins the film. That can decide the outcome, so a lack of growth may be false. Any metal from the precursor by itself grows at this compound face's rates, though it would soon cover the face, so such growth may be false. The precursor's carbon has no sink in the model's main runs, so any that stays shuts the face, and limits the growth by assumption. A lack of deposition by the precursor alone, or a window's upper end, is therefore no sign that it's stable. In the other limit, if its carbon can also become graphite with no barrier, which may be too easy, the precursor alone first goes on depositing at 250 °C in rev-vdW-DF2. Only bare C atoms and chains become graphite, so any other fragments can jam the face, and delay that by over 100 K.", "rev-vdW-DF2": 523.0, "r²SCAN+rVV10": 548.0, "optB88-vdW": 523.0, "RPBE": 523.0}, {"member": "Ta(N(CH3)2)5", "note": "No temperature can be given in rev-vdW-DF2, r²SCAN+rVV10, optB88-vdW and RPBE. On a nitride the model has only some of the states through which a real cycle may run, and the metal has to lose its halogens and organic ligands before it joins the film. That can decide the outcome, so a lack of growth may be false. The precursor's carbon has no sink in the model's main runs, so any that stays shuts the face, and limits the growth by assumption. A lack of deposition by the precursor alone, or a window's upper end, is therefore no sign that it's stable. In the other limit, if its carbon can also become graphite with no barrier, which may be too easy, the precursor alone first goes on depositing at 525 °C in rev-vdW-DF2. Only bare C atoms and chains become graphite, so any other fragments can jam the face, and delay that by over 100 K."}, {"member": "TaBr5", "note": "None up to 923 K in rev-vdW-DF2, r²SCAN+rVV10, optB88-vdW and RPBE. On a nitride the model has only some of the states through which a real cycle may run, and the metal has to lose its halogens and organic ligands before it joins the film. That can decide the outcome, so a lack of growth may be false."}, {"member": "TaCl5", "note": "None up to 923 K in rev-vdW-DF2, r²SCAN+rVV10, optB88-vdW and RPBE. On a nitride the model has only some of the states through which a real cycle may run, and the metal has to lose its halogens and organic ligands before it joins the film. That can decide the outcome, so a lack of growth may be false."}, {"member": "TaCp(CO)4", "note": "No temperature can be given in rev-vdW-DF2, r²SCAN+rVV10, optB88-vdW and RPBE. On a nitride the model has only some of the states through which a real cycle may run, and the metal has to lose its halogens and organic ligands before it joins the film. That can decide the outcome, so a lack of growth may be false. As the precursor lands, a ligand already lets go of much of its hold on the metal, so its binding includes that, and its first barriers aren't those of the whole molecule. Whether a search finds such a form is partly chance, and can make similar precursors' binding differ by over 2 eV. The precursor's carbon has no sink in the model's main runs, so any that stays shuts the face, and limits the growth by assumption. A lack of deposition by the precursor alone, or a window's upper end, is therefore no sign that it's stable. In the other limit, if its carbon can also become graphite with no barrier, which may be too easy, the precursor alone first goes on depositing at 600 °C in rev-vdW-DF2. Only bare C atoms and chains become graphite, so any other fragments can jam the face, and delay that by over 100 K."}, {"member": "TaF5", "note": "None up to 923 K in rev-vdW-DF2, r²SCAN+rVV10, optB88-vdW and RPBE. On a nitride the model has only some of the states through which a real cycle may run, and the metal has to lose its halogens and organic ligands before it joins the film. That can decide the outcome, so a lack of growth may be false."}, {"member": "TaH3Cp2", "note": "No temperature can be given in rev-vdW-DF2, r²SCAN+rVV10, optB88-vdW and RPBE. On a nitride the model has only some of the states through which a real cycle may run, and the metal has to lose its halogens and organic ligands before it joins the film. That can decide the outcome, so a lack of growth may be false. As the precursor lands, a ligand already lets go of much of its hold on the metal, so its binding includes that, and its first barriers aren't those of the whole molecule. Whether a search finds such a form is partly chance, and can make similar precursors' binding differ by over 2 eV. The precursor's carbon has no sink in the model's main runs, so any that stays shuts the face, and limits the growth by assumption. A lack of deposition by the precursor alone, or a window's upper end, is therefore no sign that it's stable. In the other limit, if its carbon can also become graphite with no barrier, which may be too easy, the precursor alone first goes on depositing at 650 °C in rev-vdW-DF2. Only bare C atoms and chains become graphite, so any other fragments can jam the face, and delay that by over 100 K."}, {"member": "TaI5", "note": "None up to 923 K in rev-vdW-DF2, r²SCAN+rVV10, optB88-vdW and RPBE. On a nitride the model has only some of the states through which a real cycle may run, and the metal has to lose its halogens and organic ligands before it joins the film. That can decide the outcome, so a lack of growth may be false. TaI4 leaves as fast as its vapour pressure in the model allows at 150 °C in rev-vdW-DF2; 200 to 225 °C in optB88-vdW. That rate is an upper bound, and the pressure can be several powers of ten off, so any etching, onset or end of growth there is unsure. In rev-vdW-DF2 TaI5's dose is over 10,000 times its vapour pressure at 50 °C, so it would probably just condense there. The model doesn't let it, so any growth there may be false."}]}, {"quantity": "the lowest temperature at which one dose of the precursor by itself leaves a C atom a nm² in broken ligands, in K", "methods_and_checks": ["Our own mean-field simulations of thermal ALD on one face of the film, every 25 °C from 50 to 650 °C, with rate constants from plane-wave DFT: rev-vdW-DF2's structures and vibrations, and each functional's single points. Doses are 10 Pa of the precursor for 2 s and 100 Pa of each co-reactant for 10 s. optB88-vdW is close kin to rev-vdW-DF2, and RPBE has no dispersion, which can give a molecule a false barrier to landing. The model has only the film's own surface and buries free carbon only where a quantity says so, so it can miss the decomposition that ends a real window. It assumes that by-products never return, so that an uphill cycle can run, that a dose of Si or B limits itself, and that just one layer of a compound film can react in a cycle, and mixes freely. It also assumes that H and a co-reactant's own species don't crowd the precursor's, though in DFT's layers they do. Many windows rest on that, so a note gives rev-vdW-DF2's value with shared crowding where it differs. Each cycle has its own list of steps, whose choice can change a carbon-bearing precursor's growth hundreds of times, and decide whether there is any. A full layer can jam, since a step's products need their whole size in it, which can give a false lack of growth. Growth can be very sensitive to those sizes: making one residue 7% smaller cut one cycle's a hundredfold, and giving fragments that differ only in H their own sizes, in place of one, moved some onsets by over 200 K, in several functionals alike. Growth counts as the film's where it's near its composition, the precursor doesn't go on depositing with its residues, and no one foreign solid stays favoured, with over one atom a nm² of its foreign elements on the face, through all the doses (in unlimited growth, the precursor's) of the last cycle, or of most of the last ones where they swing. One usually is after some dose, so a real film may be impure. Growth doesn't count as self-limited where a longer dose of the precursor, or of a co-reactant with Al or Zn, was found to raise the deposit steeply, to several layers. All four functionals put every checked deposition from a halide, a carbonyl or RuO4 too far uphill, by about half of its enthalpy's mean size, so a lack of growth, or etching, may be false even where they agree. This model missed our pass mark against published processes (70% of each outcome right, and temperatures within 50 K, better than guessing their median and 75% in order). So did an earlier version, whose cases guided its changes. It ran at its own doses, on flat faces, and is fitted to no case, but wasn't built blind to any. Growth counted, self-limited or not, at any temperature that the paper tried, unless one foreign solid stayed favoured. The figures are rev-vdW-DF2's. Its new cases are too few for a pass. Of 6 processes that grew the metal, it grew it in 3, but all of those are just old cases with one more dose. In 6 that grew an oxide or a nitride, it grew no metal, but nothing else either. For 7 precursors, its temperatures of decomposition were a mean 219 K from the published ones (42% of the absolute temperature; +162 K with its sign), or 120 K (23%; +40 K) if their carbon can become graphite, against 85 K for guessing their median. Many of the published ones are only upper bounds, and one is disputed. On the old cases, which are no test of the changes, it grew the metal in 19 of the 24 that did (RPBE in 4, and rev-vdW-DF2 in 2 if every adsorbate crowds every other), and wrongly in 3 of the 11 that didn't. It was off by 78 K (16%; +58 K) in 18 lowest reported temperatures of growth, against 47 K for guessing, and by 267 K (50%; +255 K) in 8 of decomposition, or 126 K (24%; +37 K) with graphite, against 86 K. Temperatures outside 50 to 650 °C count as those ends, and without graphite 9 of the 15 precursors didn't decompose below 650 °C. Most of the processes that grew the metal burn the ligands of Ru, Rh or Ir, and none confirms the model's growth from a chloride, or of a silicide or an aluminide. The model also missed our pass mark on published processes for Co, Cu, Ni, Pt, W and four nitrides, with no silicide or aluminide among them. They were listed beforehand, but the model was then changed after runs on closely related cycles, and a few weren't calculated. In rev-vdW-DF2 it grew the metal in 13 of 15 that did (7 if every adsorbate crowds every other, and 4 in RPBE), though two of those were only a Cu precursor's own decomposition. The count stayed at 13 until more of nitrogen's steps were added, which made it 14, but that came after these results had been seen, so the gain is no test. It grew the metal in just 2 of 12 more that had been set aside as poorer tests. It grew a conducting nitride in 2 of 10 that did, and only from 450 °C. Of 28 that gave an oxide, another nitride or nothing, it wrongly grew the conductor in 11 (4 with that crowding), and nothing in 14. With O₂ or O₃ as the only co-reactant, all 12 processes of Co, Cu, Ni and W really gave oxides, but it gave the metal in 7. It was off by a mean 122 K (23% of the absolute temperature; +89 K with its sign) in 11 lowest reported temperatures of growth, most of all on the nitrides, against 79 K for guessing their median. In 11 temperatures of decomposition, many only bounds and none on Cu or Ni, it was off by 264 K (51%; +264 K), or 135 K (26%; +84 K) with graphite, against 66 K. Those figures count as 650 °C the 2 that didn't grow below that, and the 7 that didn't decompose (1 with graphite)."], "members": [{"member": "Ta((CH3)3CN)(N(CH3)2)3", "note": "Perhaps lower in rev-vdW-DF2, r²SCAN+rVV10 and optB88-vdW. On a nitride the model has only some of the states through which a real cycle may run, and the metal has to lose its halogens and organic ligands before it joins the film. That can decide the outcome, so a lack of growth may be false. The precursor's carbon has no sink in the model's main runs, so any that stays shuts the face, and limits the growth by assumption. A lack of deposition by the precursor alone, or a window's upper end, is therefore no sign that it's stable. In the other limit, if its carbon can also become graphite with no barrier, which may be too easy, the precursor alone first goes on depositing at 275 °C in rev-vdW-DF2. Only bare C atoms and chains become graphite, so any other fragments can jam the face, and delay that by over 100 K.", "rev-vdW-DF2": 323.0, "r²SCAN+rVV10": 323.0, "optB88-vdW": 323.0, "RPBE": 348.0}, {"member": "Ta(CH3)3Cl2", "note": "Perhaps lower in rev-vdW-DF2, r²SCAN+rVV10, optB88-vdW and RPBE. On a nitride the model has only some of the states through which a real cycle may run, and the metal has to lose its halogens and organic ligands before it joins the film. That can decide the outcome, so a lack of growth may be false. Any metal from the precursor by itself grows at this compound face's rates, though it would soon cover the face, so such growth may be false. The precursor's carbon has no sink in the model's main runs, so any that stays shuts the face, and limits the growth by assumption. A lack of deposition by the precursor alone, or a window's upper end, is therefore no sign that it's stable. In the other limit, if its carbon can also become graphite with no barrier, which may be too easy, the precursor alone first goes on depositing at 300 °C in rev-vdW-DF2. Only bare C atoms and chains become graphite, so any other fragments can jam the face, and delay that by over 100 K.", "rev-vdW-DF2": 323.0, "r²SCAN+rVV10": 323.0, "optB88-vdW": 323.0, "RPBE": 323.0}, {"member": "Ta(CH3O)5", "note": "With shared crowding, 548 K. On a nitride the model has only some of the states through which a real cycle may run, and the metal has to lose its halogens and organic ligands before it joins the film. That can decide the outcome, so a lack of growth may be false. Any metal from the precursor by itself grows at this compound face's rates, though it would soon cover the face, so such growth may be false. The precursor's carbon has no sink in the model's main runs, so any that stays shuts the face, and limits the growth by assumption. A lack of deposition by the precursor alone, or a window's upper end, is therefore no sign that it's stable. In the other limit, if its carbon can also become graphite with no barrier, which may be too easy, the precursor alone first goes on depositing at 250 °C in rev-vdW-DF2. Only bare C atoms and chains become graphite, so any other fragments can jam the face, and delay that by over 100 K.", "rev-vdW-DF2": 423.0, "r²SCAN+rVV10": 423.0, "optB88-vdW": 423.0, "RPBE": 423.0}, {"member": "Ta(N(CH3)2)5", "note": "None up to 923 K in RPBE. Perhaps lower in rev-vdW-DF2, r²SCAN+rVV10 and optB88-vdW. On a nitride the model has only some of the states through which a real cycle may run, and the metal has to lose its halogens and organic ligands before it joins the film. That can decide the outcome, so a lack of growth may be false. The precursor's carbon has no sink in the model's main runs, so any that stays shuts the face, and limits the growth by assumption. A lack of deposition by the precursor alone, or a window's upper end, is therefore no sign that it's stable. In the other limit, if its carbon can also become graphite with no barrier, which may be too easy, the precursor alone first goes on depositing at 525 °C in rev-vdW-DF2. Only bare C atoms and chains become graphite, so any other fragments can jam the face, and delay that by over 100 K.", "rev-vdW-DF2": 323.0, "r²SCAN+rVV10": 323.0, "optB88-vdW": 323.0}, {"member": "TaCp(CO)4", "note": "With shared crowding, 448 K. On a nitride the model has only some of the states through which a real cycle may run, and the metal has to lose its halogens and organic ligands before it joins the film. That can decide the outcome, so a lack of growth may be false. As the precursor lands, a ligand already lets go of much of its hold on the metal, so its binding includes that, and its first barriers aren't those of the whole molecule. Whether a search finds such a form is partly chance, and can make similar precursors' binding differ by over 2 eV. The precursor's carbon has no sink in the model's main runs, so any that stays shuts the face, and limits the growth by assumption. A lack of deposition by the precursor alone, or a window's upper end, is therefore no sign that it's stable. In the other limit, if its carbon can also become graphite with no barrier, which may be too easy, the precursor alone first goes on depositing at 600 °C in rev-vdW-DF2. Only bare C atoms and chains become graphite, so any other fragments can jam the face, and delay that by over 100 K.", "rev-vdW-DF2": 423.0, "r²SCAN+rVV10": 423.0, "optB88-vdW": 423.0, "RPBE": 473.0}, {"member": "TaH3Cp2", "note": "Perhaps lower in rev-vdW-DF2, r²SCAN+rVV10, optB88-vdW and RPBE. On a nitride the model has only some of the states through which a real cycle may run, and the metal has to lose its halogens and organic ligands before it joins the film. That can decide the outcome, so a lack of growth may be false. As the precursor lands, a ligand already lets go of much of its hold on the metal, so its binding includes that, and its first barriers aren't those of the whole molecule. Whether a search finds such a form is partly chance, and can make similar precursors' binding differ by over 2 eV. The precursor's carbon has no sink in the model's main runs, so any that stays shuts the face, and limits the growth by assumption. A lack of deposition by the precursor alone, or a window's upper end, is therefore no sign that it's stable. In the other limit, if its carbon can also become graphite with no barrier, which may be too easy, the precursor alone first goes on depositing at 650 °C in rev-vdW-DF2. Only bare C atoms and chains become graphite, so any other fragments can jam the face, and delay that by over 100 K.", "rev-vdW-DF2": 323.0, "r²SCAN+rVV10": 323.0, "optB88-vdW": 323.0, "RPBE": 323.0}]}, {"quantity": "the lowest temperature at which the precursor by itself goes on depositing if its carbon can also become graphite with no barrier, in K", "methods_and_checks": ["Our own mean-field simulations of thermal ALD on one face of the film, every 25 °C from 50 to 650 °C, with rate constants from plane-wave DFT: rev-vdW-DF2's structures and vibrations, and each functional's single points. Doses are 10 Pa of the precursor for 2 s and 100 Pa of each co-reactant for 10 s. optB88-vdW is close kin to rev-vdW-DF2, and RPBE has no dispersion, which can give a molecule a false barrier to landing. The model has only the film's own surface and buries free carbon only where a quantity says so, so it can miss the decomposition that ends a real window. It assumes that by-products never return, so that an uphill cycle can run, that a dose of Si or B limits itself, and that just one layer of a compound film can react in a cycle, and mixes freely. It also assumes that H and a co-reactant's own species don't crowd the precursor's, though in DFT's layers they do. Many windows rest on that, so a note gives rev-vdW-DF2's value with shared crowding where it differs. Each cycle has its own list of steps, whose choice can change a carbon-bearing precursor's growth hundreds of times, and decide whether there is any. A full layer can jam, since a step's products need their whole size in it, which can give a false lack of growth. Growth can be very sensitive to those sizes: making one residue 7% smaller cut one cycle's a hundredfold, and giving fragments that differ only in H their own sizes, in place of one, moved some onsets by over 200 K, in several functionals alike. Growth counts as the film's where it's near its composition, the precursor doesn't go on depositing with its residues, and no one foreign solid stays favoured, with over one atom a nm² of its foreign elements on the face, through all the doses (in unlimited growth, the precursor's) of the last cycle, or of most of the last ones where they swing. One usually is after some dose, so a real film may be impure. Growth doesn't count as self-limited where a longer dose of the precursor, or of a co-reactant with Al or Zn, was found to raise the deposit steeply, to several layers. All four functionals put every checked deposition from a halide, a carbonyl or RuO4 too far uphill, by about half of its enthalpy's mean size, so a lack of growth, or etching, may be false even where they agree. This model missed our pass mark against published processes (70% of each outcome right, and temperatures within 50 K, better than guessing their median and 75% in order). So did an earlier version, whose cases guided its changes. It ran at its own doses, on flat faces, and is fitted to no case, but wasn't built blind to any. Growth counted, self-limited or not, at any temperature that the paper tried, unless one foreign solid stayed favoured. The figures are rev-vdW-DF2's. Its new cases are too few for a pass. Of 6 processes that grew the metal, it grew it in 3, but all of those are just old cases with one more dose. In 6 that grew an oxide or a nitride, it grew no metal, but nothing else either. For 7 precursors, its temperatures of decomposition were a mean 219 K from the published ones (42% of the absolute temperature; +162 K with its sign), or 120 K (23%; +40 K) if their carbon can become graphite, against 85 K for guessing their median. Many of the published ones are only upper bounds, and one is disputed. On the old cases, which are no test of the changes, it grew the metal in 19 of the 24 that did (RPBE in 4, and rev-vdW-DF2 in 2 if every adsorbate crowds every other), and wrongly in 3 of the 11 that didn't. It was off by 78 K (16%; +58 K) in 18 lowest reported temperatures of growth, against 47 K for guessing, and by 267 K (50%; +255 K) in 8 of decomposition, or 126 K (24%; +37 K) with graphite, against 86 K. Temperatures outside 50 to 650 °C count as those ends, and without graphite 9 of the 15 precursors didn't decompose below 650 °C. Most of the processes that grew the metal burn the ligands of Ru, Rh or Ir, and none confirms the model's growth from a chloride, or of a silicide or an aluminide. The model also missed our pass mark on published processes for Co, Cu, Ni, Pt, W and four nitrides, with no silicide or aluminide among them. They were listed beforehand, but the model was then changed after runs on closely related cycles, and a few weren't calculated. In rev-vdW-DF2 it grew the metal in 13 of 15 that did (7 if every adsorbate crowds every other, and 4 in RPBE), though two of those were only a Cu precursor's own decomposition. The count stayed at 13 until more of nitrogen's steps were added, which made it 14, but that came after these results had been seen, so the gain is no test. It grew the metal in just 2 of 12 more that had been set aside as poorer tests. It grew a conducting nitride in 2 of 10 that did, and only from 450 °C. Of 28 that gave an oxide, another nitride or nothing, it wrongly grew the conductor in 11 (4 with that crowding), and nothing in 14. With O₂ or O₃ as the only co-reactant, all 12 processes of Co, Cu, Ni and W really gave oxides, but it gave the metal in 7. It was off by a mean 122 K (23% of the absolute temperature; +89 K with its sign) in 11 lowest reported temperatures of growth, most of all on the nitrides, against 79 K for guessing their median. In 11 temperatures of decomposition, many only bounds and none on Cu or Ni, it was off by 264 K (51%; +264 K), or 135 K (26%; +84 K) with graphite, against 66 K. Those figures count as 650 °C the 2 that didn't grow below that, and the 7 that didn't decompose (1 with graphite)."], "members": [{"member": "Ta((CH3)3CN)(N(CH3)2)3", "note": "On a nitride the model has only some of the states through which a real cycle may run, and the metal has to lose its halogens and organic ligands before it joins the film. That can decide the outcome, so a lack of growth may be false. The precursor's carbon has no sink in the model's main runs, so any that stays shuts the face, and limits the growth by assumption. A lack of deposition by the precursor alone, or a window's upper end, is therefore no sign that it's stable. In the other limit, if its carbon can also become graphite with no barrier, which may be too easy, the precursor alone first goes on depositing at 275 °C in rev-vdW-DF2. Only bare C atoms and chains become graphite, so any other fragments can jam the face, and delay that by over 100 K.", "rev-vdW-DF2": 548.0, "r²SCAN+rVV10": 598.0, "optB88-vdW": 523.0, "RPBE": 848.0}, {"member": "Ta(CH3)3Cl2", "note": "On a nitride the model has only some of the states through which a real cycle may run, and the metal has to lose its halogens and organic ligands before it joins the film. That can decide the outcome, so a lack of growth may be false. Any metal from the precursor by itself grows at this compound face's rates, though it would soon cover the face, so such growth may be false. The precursor's carbon has no sink in the model's main runs, so any that stays shuts the face, and limits the growth by assumption. A lack of deposition by the precursor alone, or a window's upper end, is therefore no sign that it's stable. In the other limit, if its carbon can also become graphite with no barrier, which may be too easy, the precursor alone first goes on depositing at 300 °C in rev-vdW-DF2. Only bare C atoms and chains become graphite, so any other fragments can jam the face, and delay that by over 100 K.", "rev-vdW-DF2": 573.0, "r²SCAN+rVV10": 623.0, "optB88-vdW": 548.0, "RPBE": 723.0}, {"member": "Ta(CH3O)5", "note": "With shared crowding, 573 K. On a nitride the model has only some of the states through which a real cycle may run, and the metal has to lose its halogens and organic ligands before it joins the film. That can decide the outcome, so a lack of growth may be false. Any metal from the precursor by itself grows at this compound face's rates, though it would soon cover the face, so such growth may be false. The precursor's carbon has no sink in the model's main runs, so any that stays shuts the face, and limits the growth by assumption. A lack of deposition by the precursor alone, or a window's upper end, is therefore no sign that it's stable. In the other limit, if its carbon can also become graphite with no barrier, which may be too easy, the precursor alone first goes on depositing at 250 °C in rev-vdW-DF2. Only bare C atoms and chains become graphite, so any other fragments can jam the face, and delay that by over 100 K.", "rev-vdW-DF2": 523.0, "r²SCAN+rVV10": 548.0, "optB88-vdW": 523.0, "RPBE": 523.0}, {"member": "Ta(N(CH3)2)5", "note": "No temperature can be given in RPBE. With shared crowding, 848 K. On a nitride the model has only some of the states through which a real cycle may run, and the metal has to lose its halogens and organic ligands before it joins the film. That can decide the outcome, so a lack of growth may be false. The precursor's carbon has no sink in the model's main runs, so any that stays shuts the face, and limits the growth by assumption. A lack of deposition by the precursor alone, or a window's upper end, is therefore no sign that it's stable. In the other limit, if its carbon can also become graphite with no barrier, which may be too easy, the precursor alone first goes on depositing at 525 °C in rev-vdW-DF2. Only bare C atoms and chains become graphite, so any other fragments can jam the face, and delay that by over 100 K.", "rev-vdW-DF2": 798.0, "r²SCAN+rVV10": 823.0, "optB88-vdW": 773.0}, {"member": "TaCp(CO)4", "note": "No temperature can be given in r²SCAN+rVV10. On a nitride the model has only some of the states through which a real cycle may run, and the metal has to lose its halogens and organic ligands before it joins the film. That can decide the outcome, so a lack of growth may be false. As the precursor lands, a ligand already lets go of much of its hold on the metal, so its binding includes that, and its first barriers aren't those of the whole molecule. Whether a search finds such a form is partly chance, and can make similar precursors' binding differ by over 2 eV. The precursor's carbon has no sink in the model's main runs, so any that stays shuts the face, and limits the growth by assumption. A lack of deposition by the precursor alone, or a window's upper end, is therefore no sign that it's stable. In the other limit, if its carbon can also become graphite with no barrier, which may be too easy, the precursor alone first goes on depositing at 600 °C in rev-vdW-DF2. Only bare C atoms and chains become graphite, so any other fragments can jam the face, and delay that by over 100 K.", "rev-vdW-DF2": 873.0, "optB88-vdW": 923.0, "RPBE": 848.0}, {"member": "TaH3Cp2", "note": "No temperature can be given in r²SCAN+rVV10 and optB88-vdW. On a nitride the model has only some of the states through which a real cycle may run, and the metal has to lose its halogens and organic ligands before it joins the film. That can decide the outcome, so a lack of growth may be false. As the precursor lands, a ligand already lets go of much of its hold on the metal, so its binding includes that, and its first barriers aren't those of the whole molecule. Whether a search finds such a form is partly chance, and can make similar precursors' binding differ by over 2 eV. The precursor's carbon has no sink in the model's main runs, so any that stays shuts the face, and limits the growth by assumption. A lack of deposition by the precursor alone, or a window's upper end, is therefore no sign that it's stable. In the other limit, if its carbon can also become graphite with no barrier, which may be too easy, the precursor alone first goes on depositing at 650 °C in rev-vdW-DF2. Only bare C atoms and chains become graphite, so any other fragments can jam the face, and delay that by over 100 K.", "rev-vdW-DF2": 923.0, "RPBE": 823.0}]}, {"quantity": "the width of the film's window of self-limited growth up to 400 °C, in K (25 for each temperature in it)"}]}